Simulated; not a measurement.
{"material": "Pm-3m SrTiO₃(100) on I4mm BaSrTi₂O₆(110) [perovskite (100)]", "family": "junctions of semiconductors and insulators", "design": {"substrate": "BaSrTi2O6", "film": "SrTiO3", "fit": 1}, "method": "One abrupt interface between two stoichiometric slabs in vacuum, at 0 K, with the film strained to the substrate. Indices are on the axes of each space group's standard setting. Each crystal was relaxed beforehand in r²SCAN+rVV10 in VASP. The learned potential PET-MAD ranked its faces and endings, and with D3 chose the arrangement, and but for magnetic metals and some other magnets set the film's thinning and inner displacements and each slab's far face, which DFT holds as they are. r²SCAN+rVV10 in our DFT code (PAW, 480 eV, dipole correction) relaxed up to 6 Å on each side of the interface, and the same atoms of each slab alone, for up to three pairs of endings. The values are those of the pair with the highest work of separation less the cost of its two cuts, which is the potential's less what the bare slabs gain in DFT. Band edges are those of the unstrained bulk crystals in HSE06, plus any spin–orbit shift from r²SCAN in VASP, lined up by the atoms' potentials in each slab's middle, and followed to the interface along any field there.", "check_against_measurements": {"summary": "The valence offsets were compared with published measurements on 103 pairs, whatever face was measured, and the conduction offsets on 40, many of them derived from measured gaps. They were 0.91 and 0.93 eV off (root mean square). Half of the valence offsets were within 0.38 eV, but 19 missed by over 1 eV, and the worst by 3.9 eV. Sorted afterwards, those with a face that is said to be made neutral by a partly filled plane, or with a warning of a field, did no better than predicting no change, and those with a gap of over 6 eV were about 1.2 eV off. The work and the dipole are unchecked. About a fifth of the library was added after this comparison: most of its magnets, ordered alloys and semimetals, every crystal of over 24 atoms, and those with Pr, Nd or a noble gas.", "properties": {"valence offset": {"bar": "missed, with a mean error in a change of 0.92 eV, against a bar of 0.35 and 1.76 for predicting no change", "least_change_taken_as_resolved": "0.95 eV"}, "conduction offset": {"bar": "missed, with a mean error in a change of 0.70 eV, against a bar of 0.35 and 1.42 for predicting no change", "least_change_taken_as_resolved": "0.95 eV"}}}, "known_limit": "Our DFT code often warns that a k-mesh, which is shifted off Γ, lacks the crystal's symmetry. For 107 bulk crystals with that warning, the HSE06 gaps were within 0.1 eV of VASP's. Its effect on the slabs is untested.", "warnings": ["BaSrTi₂O₆ is a small ordered cell, which stands for a crystal whose mixed atoms are usually disordered. Its gap and band edges may differ from a random one's by a few tenths of an eV.", "Nothing tests how far the two crystals would react in time, or whether this interface could be grown. Other faces, endings or oxygen contents can give very different values."], "substrate": {"formula": "BaSrTi2O6", "space_group": "I4mm", "lattice_lengths_A": [5.577, 5.577, 7.928], "face": "(110)", "cells_in_the_ending": 1, "outer_planes_before_relaxing": "Ti₂O₄, BaSrO₂ at 2.0 Å", "on_the_relaxed_bare_face": "each element's outermost atom lies at a depth of 0.0 Å for O, 0.1 Å for Ti, 1.8 Å for Sr and 1.9 Å for Ba", "hse06_gap_eV": 3.31, "r2scan_rvv10_gap_without_spin_orbit_coupling_eV": 2.23, "spin_orbit_coupling_included": true, "bare_ionisation_energy_eV": 7.32, "bare_electron_affinity_eV": 4.01}, "film": {"formula": "SrTiO3", "space_group": "Pm-3m", "lattice_lengths_A": [3.902, 3.902, 3.902], "face": "(100)", "cells_in_the_ending": 1, "outer_planes_before_relaxing": "SrO, TiO₂ at 2.0 Å", "on_the_relaxed_bare_face": "each element's outermost atom lies at a depth of 0.0 Å for O, 0.2 Å for Sr and 1.9 Å for Ti", "note": "The lattice lengths are the unstrained crystal's, and the bare levels the strained film's.", "hse06_gap_eV": 3.34, "r2scan_rvv10_gap_without_spin_orbit_coupling_eV": 2.27, "spin_orbit_coupling_included": true, "bare_ionisation_energy_eV": 4.62, "bare_electron_affinity_eV": 1.29}, "fit": "2 cells of SrTiO₃(100) on 1 of BaSrTi₂O₆(110), with [01-1] along [1-11], in 31.3 Å² and 100 atoms; the film is strained by +1.6% and +1.1% in the plane and −0.5% along its normal", "values": {"valence_offset_eV": -0.02, "conduction_offset_eV": 0.01, "work_of_separation_J_per_m2": 2.92, "shortest_distance_across_A": 1.93, "interface_dipole_eV": -2.72, "alignment": "between types I and II, as the two conduction edges are nearly level"}, "standard_errors": {}, "definitions": {"valence_offset_eV": "The film's valence edge less the substrate's.", "conduction_offset_eV": "The film's conduction edge less the substrate's.", "work_of_separation_J_per_m2": "The energy to part the interface into two relaxed slabs, with the film still strained.", "shortest_distance_across_A": "The shortest distance between an atom of the substrate and one of the film.", "interface_dipole_eV": "How far joining raises the film's levels against the substrate's, from where a common vacuum level puts them."}, "search": ["the learned potential PET-MAD, with D3's dispersion, relaxed 32 placings of 4 pairs of endings, and has a work of separation of 2.95 J/m² for this one", "BaSrTi₂O₆ ends, before relaxing and in one cell of its face, in Ti₂O₄, BaSrO₂ at 2.0 Å", "SrTiO₃ ends, before relaxing and in one cell of its face, in SrO, TiO₂ at 2.0 Å", "BaSrTi₂O₆'s indices are on its ordered cell's axes, and its (110) is the (100) face of its parent perovskite"], "other_endings": ["in the same DFT with BaSrTi₂O₆ ending in BaSrO₂, Ti₂O₄ at 2.0 Å and SrTiO₃ ending in TiO₂, SrO at 2.0 Å, which ranks 0.22 J/m² behind: valence offset +0.03 eV, conduction offset +0.06 eV, dipole +2.99 eV and work of separation 2.71 J/m², with a bare ionisation energy of 4.17 eV for BaSrTi₂O₆, a bare ionisation energy of 7.13 eV for SrTiO₃ and Ti–O nearest across (its joined cell's furthest atom, of Ti, moved 0.10 Å)", "in the same DFT with SrTiO₃ ending in TiO₂, SrO at 2.0 Å, which ranks 0.44 J/m² behind: valence offset +0.05 eV, conduction offset +0.08 eV, dipole −0.14 eV and work of separation 2.49 J/m², with a bare ionisation energy of 7.13 eV for SrTiO₃ and Ti–O nearest across (its joined cell's furthest atom, of O, moved 0.23 Å)"], "bonding": "shortest distance across 1.93 Å (O–Ti, the film's atom first); contacts within 1.17 times their covalent radii and 0.7 Å of both atoms' shortest: O–Ti 6.4 per nm² at 1.93 Å, Sr–O 25.6 per nm² at 2.69–2.83 Å", "structure": {"cell_A": [[5.592, 0.0, 0.0], [-0.029, 5.591, 0.0], [0.0, 0.0, 50.4]], "symbols": "Ba Sr O O O Ti Ti O O O Ba Sr O O O Ti Ti O O O Ba Sr O O O Ti Ti O O O Ba Sr O O O Ti Ti O O O Ba Sr O O O Ti Ti O O O Ti O O Sr O Ti O O Sr O Ti O O Sr O Ti O O Sr O Ti O O Sr O Ti O O Sr O Ti O O Sr O Ti O O Sr O Ti O O Sr O Ti O O Sr O", "substrate_atoms": 50, "positions_from_the_learned_potential_A": [[2.77, 2.82, 6.68], [0.0, 0.01, 6.97], [2.72, 0.03, 6.7], [5.54, 2.87, 6.7], [1.34, 4.23, 8.64], [2.79, 0.01, 8.59], [-0.01, 2.8, 8.59], [4.12, 4.24, 8.62], [1.35, 1.45, 8.62], [4.15, 1.43, 8.6], [5.57, 0.02, 10.65], [2.78, 2.81, 10.65], [5.51, 2.84, 10.62], [2.75, 0.06, 10.62], [4.13, 1.45, 12.57], [-0.01, 2.79, 12.58], [2.77, 5.59, 12.58], [1.33, 1.46, 12.58], [4.11, 4.25, 12.58], [1.32, 4.25, 12.58], [2.76, 2.82, 14.55], [5.58, 0.01, 14.55], [2.74, 0.05, 14.55], [5.53, 2.85, 14.55], [1.32, 4.25, 16.52], [2.77, 5.59, 16.52], [-0.01, 2.79, 16.52], [4.11, 4.25, 16.52], [1.33, 1.46, 16.52], [4.13, 1.45, 16.53], [5.57, 0.02, 18.49], [2.77, 2.8, 18.49], [5.52, 2.84, 18.49], [2.75, 0.06, 18.49], [4.11, 1.43, 20.46], [0.02, 2.83, 20.45], [2.83, 0.03, 20.46], [1.32, 1.45, 20.47], [4.1, 4.24, 20.46], [1.3, 4.23, 20.47], [2.75, 2.86, 22.42], [5.57, 0.08, 22.43], [2.74, 0.03, 22.43], [5.53, 2.81, 22.43], [1.32, 4.21, 24.41], [2.75, 0.13, 24.39], [5.53, 2.93, 24.39], [4.16, 4.21, 24.42], [1.35, 1.39, 24.41], [4.15, 1.39, 24.41], [5.42, 2.84, 43.62], [1.41, 4.23, 43.72], [4.2, 4.2, 43.69], [5.48, 0.05, 41.9], [-0.01, 2.82, 41.79], [5.43, 2.84, 39.84], [1.38, 4.22, 39.86], [4.17, 4.21, 39.86], [5.55, 0.03, 37.93], [5.53, 2.83, 37.93], [5.53, 2.83, 35.99], [1.33, 4.22, 35.99], [4.13, 4.22, 35.99], [5.55, 0.03, 34.05], [5.53, 2.83, 34.05], [5.53, 2.83, 32.11], [1.33, 4.22, 32.11], [4.13, 4.22, 32.11], [5.54, 0.07, 30.19], [5.54, 2.8, 30.18], [5.53, 2.92, 28.25], [1.33, 4.2, 28.25], [4.14, 4.19, 28.25], [5.55, 0.11, 26.31], [5.54, 2.78, 26.32], [2.64, 0.05, 43.62], [4.22, 1.44, 43.72], [1.42, 1.4, 43.69], [2.67, 2.84, 41.9], [2.8, 0.02, 41.79], [2.65, 0.04, 39.84], [4.19, 1.42, 39.86], [1.39, 1.41, 39.86], [2.74, 2.83, 37.93], [2.75, 0.03, 37.93], [2.75, 0.03, 35.99], [4.14, 1.43, 35.99], [1.35, 1.43, 35.99], [2.74, 2.83, 34.05], [2.75, 0.03, 34.05], [2.75, 0.03, 32.11], [4.14, 1.43, 32.11], [1.35, 1.43, 32.11], [2.74, 2.87, 30.19], [2.76, 0.01, 30.18], [2.74, 0.13, 28.25], [4.14, 1.4, 28.25], [1.36, 1.4, 28.25], [2.74, 2.9, 26.33], [2.73, 5.58, 26.32]], "relaxed_positions_A": [[2.77, 2.82, 6.68], [0.0, 0.01, 6.97], [2.72, 0.03, 6.7], [5.54, 2.87, 6.7], [1.34, 4.23, 8.64], [2.79, 0.01, 8.59], [-0.01, 2.8, 8.59], [4.12, 4.24, 8.62], [1.35, 1.45, 8.62], [4.15, 1.43, 8.6], [5.57, 0.02, 10.65], [2.78, 2.81, 10.65], [5.51, 2.84, 10.62], [2.75, 0.06, 10.62], [4.13, 1.45, 12.57], [-0.01, 2.79, 12.58], [2.77, 5.59, 12.58], [1.33, 1.46, 12.58], [4.11, 4.25, 12.58], [1.32, 4.25, 12.58], [2.76, 2.82, 14.55], [5.58, 0.01, 14.55], [2.74, 0.05, 14.55], [5.53, 2.85, 14.55], [1.32, 4.25, 16.52], [2.77, 5.59, 16.52], [-0.01, 2.79, 16.52], [4.11, 4.25, 16.52], [1.33, 1.46, 16.52], [4.13, 1.45, 16.53], [5.57, 0.02, 18.49], [2.77, 2.8, 18.49], [5.52, 2.84, 18.49], [2.75, 0.06, 18.49], [4.12, 1.43, 20.46], [0.02, 2.83, 20.46], [2.83, 0.03, 20.46], [1.32, 1.45, 20.46], [4.1, 4.24, 20.46], [1.3, 4.23, 20.47], [2.75, 2.85, 22.43], [5.58, 0.07, 22.44], [2.74, 0.03, 22.43], [5.53, 2.81, 22.43], [1.32, 4.21, 24.42], [2.75, 0.12, 24.4], [5.53, 2.92, 24.4], [4.16, 4.21, 24.42], [1.35, 1.39, 24.41], [4.15, 1.39, 24.41], [5.42, 2.84, 43.63], [1.41, 4.23, 43.73], [4.2, 4.2, 43.71], [5.48, 0.05, 41.91], [-0.01, 2.82, 41.81], [5.43, 2.84, 39.85], [1.38, 4.22, 39.87], [4.17, 4.21, 39.87], [5.55, 0.03, 37.94], [5.54, 2.83, 37.94], [5.54, 2.83, 36.0], [1.33, 4.23, 36.0], [4.13, 4.23, 36.0], [5.55, 0.03, 34.06], [5.54, 2.83, 34.06], [5.54, 2.83, 32.12], [1.33, 4.23, 32.12], [4.13, 4.23, 32.12], [5.55, 0.07, 30.2], [5.54, 2.81, 30.19], [5.53, 2.92, 28.26], [1.33, 4.2, 28.26], [4.14, 4.2, 28.26], [5.55, 0.1, 26.32], [5.54, 2.79, 26.33], [2.64, 0.05, 43.63], [4.22, 1.44, 43.73], [1.42, 1.41, 43.71], [2.67, 2.84, 41.91], [2.8, 0.02, 41.81], [2.65, 0.04, 39.85], [4.19, 1.42, 39.87], [1.39, 1.41, 39.87], [2.74, 2.83, 37.94], [2.75, 0.03, 37.94], [2.75, 0.03, 36.0], [4.14, 1.43, 36.0], [1.35, 1.43, 36.0], [2.74, 2.83, 34.06], [2.75, 0.03, 34.06], [2.75, 0.03, 32.12], [4.14, 1.43, 32.12], [1.35, 1.43, 32.12], [2.74, 2.87, 30.2], [2.76, 0.01, 30.19], [2.75, 0.13, 28.26], [4.14, 1.4, 28.26], [1.36, 1.4, 28.26], [2.73, 2.9, 26.34], [2.73, 5.58, 26.33]], "largest_force_eV_per_A": 0.034}, "run_times": ["structure search with the learned potential PET-MAD and D3 (100 atoms): 339 s on 16 vCPUs (AMD EPYC).", "r²SCAN+rVV10 potentials and edges of a bulk crystal in our DFT code, 2 runs (5 to 10 atoms): 4 to 10 s each on 16 vCPUs (AMD EPYC).", "HSE06 band edges of a bulk crystal in our DFT code, 2 runs (5 to 10 atoms): 5 to 11 s each on 16 vCPUs (AMD EPYC, Intel Xeon).", "r²SCAN+rVV10 relaxation of a slab in our DFT code, 7 runs (50 to 100 atoms): 45 to 378 s each on 16 vCPUs (AMD EPYC).", "r²SCAN+rVV10 single point of a slab in our DFT code, 7 runs (50 to 100 atoms): 22 to 124 s each on 16 vCPUs (AMD EPYC, Intel Xeon)."]}